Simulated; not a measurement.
{"formula": "Cs2ZrP2", "space_group": "Ibam", "property": "band gap", "method": {"name": "HSE06, without phonons or spin–orbit coupling, but for the values that name the coupling", "program": "dft", "known_error": "In our tests on 150 semiconductors to which it gave 1 to 4 eV, HSE06 missed the measured gap by 0.3 eV on average, and was up to about 1 eV too narrow in ionic ones."}, "notes": ["Coordinates of k are in the reciprocal axes of the conventional cell."], "structure": {"cell": {"a": 7.713, "b": 14.147, "c": 6.825}, "sites": [["Cs", "8j", 0.1361, 0.3449, 0], ["Zr", "4a", 0, 0, 0.25], ["P", "8j", 0.1734, 0.0931, 0]], "relaxed_in": "r²SCAN+rVV10", "starting_structure": "a guess, made by putting other elements into another crystal's structure, and relaxing or resizing it with learned potentials"}, "values": {"band_gap_eV": 1.3, "gap_type": "direct", "valence_top_at": "zone-boundary point k = (0, 1, 0)", "conduction_bottom_at": "zone-boundary point k = (0, 1, 0)", "least_direct_gap_eV": 1.3, "band_gap_with_spin_orbit_eV": 1.3}, "ground_state": {"method": "r²SCAN+rVV10", "program": "dft", "energy_above_hull_meV_per_atom": 15, "band_gap_eV": 0.95, "magnetic_order": "none"}, "notes_on_the_results": {"notes": ["Spin–orbit coupling doesn't change the gap in r²SCAN on this structure, and so is taken not to change HSE06's."]}, "run_times": {"this_property": ["HSE06 single point with band energies (10 atoms, 48 k-points, bands at 5 k-points): 11 s on 16 vCPUs (AMD EPYC).", "r²SCAN single point, 2 runs (10 atoms): 10 s (32 k-points) and 17 s (120 k-points) on 4 vCPUs (Intel Xeon).", "r²SCAN single point with band energies (10 atoms, 72 k-points, bands at 80 k-points): 5 s on 16 vCPUs (AMD EPYC).", "r²SCAN single point with band energies, 3 runs (10 atoms, 72 k-points): from 13 s to 14 s (both of those: bands at 10 k-points) on 4 vCPUs (Intel Xeon), summing to 41 s.", "r²SCAN+SOC single point with band energies (10 atoms, 48 k-points, with a search for the band edges over many further k-points): 6 s on 16 vCPUs (AMD EPYC).", "Together these used 10 vCPU-minutes.", "Of these, the runs added for a study of the band edges with spin–orbit coupling (methods run: r²SCAN, r²SCAN+SOC) used 7.5 vCPU-minutes.", "A calculation may also rest on runs that weren't added for it."]}}